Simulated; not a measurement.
{"formula": "Mg4GaSi3", "space_group": "Pmm2", "property": "orbital make-up of the electronic states", "method": {"name": "r²SCAN, with Löwdin's projections of the states", "program": "our DFT code", "known_error": "In our tests on 61 crystals, our DFT code and VASP agreed within 0.05 eV on a centre and 1 point on a share nine times in ten, but another choice of orbitals often changes a share by 10 to 60% of itself, and typically moves a centre by 0.1 eV, or by 0.3 for an early metal's d and 0.7 for a metal's p."}, "notes": ["Our DFT code projects the states on free atoms' orbitals, made orthogonal by Löwdin's method, and our own script averages over energy, so counts and shares are approximate.", "A shell's centre is the mean energy of the middle 80% of its filled states, over all its element's atoms, and its marks are the means around their 10% and 90% points. Its count includes its share of the bonds, so a formally empty shell has one too.", "Energies are from the Fermi level, and states are counted down to −17 eV. A shell may have gaps between its marks, so its centre is a mean and needn't be a level. Weight in a distant band can pull a mark far out, and the centre too.", "Densities of states are of both spins, and are converged to about 5%, except beside narrow peaks and in dips. Those at the Fermi level are averaged over about 0.1 eV, so beside a steep edge they take in its tail."], "caution": "Some of these results are doubtful; see the notes after them.", "structure": {"cell": {"a": 3.797, "b": 4.123, "c": 9.656}, "sites": [["Mg", "1a", 0, 0, 0], ["Mg", "1b", 0, 0.5, 0.5015], ["Mg", "1c", 0.5, 0, 0.2834], ["Mg", "1d", 0.5, 0.5, 0.7795], ["Ga", "1a", 0, 0, 0.7202], ["Si", "1b", 0, 0.5, 0.219], ["Si", "1c", 0.5, 0, 0.5607], ["Si", "1d", 0.5, 0.5, 0.0639]], "relaxed_in": "r²SCAN", "starting_structure": "a guess, made by putting other elements into another crystal's structure, and relaxing or resizing it with learned potentials"}, "values": {"filled_shells": {"Ga 4s": {"electrons_per_atom": 1.4, "centre_eV": -7.0, "lower_mark_eV": -10.5, "upper_mark_eV": -2.3}, "Ga 4p": {"electrons_per_atom": 3.1, "centre_eV": -3.5, "lower_mark_eV": -8.2, "upper_mark_eV": -1.0}, "Si 3p": {"electrons_per_atom": 3.7, "centre_eV": -3.72, "lower_mark_eV": -7.5, "upper_mark_eV": -1.1}}, "states_at_the_fermi_level_per_eV_per_atom": 0.33, "mean_states_per_eV_per_atom_in_ranges_from_the_fermi_level": {"−1.5 to 0 eV": 0.24, "−0.3 to 0 eV": 0.24, "0 to 0.3 eV": 0.37, "0 to 1.5 eV": 0.39}, "shares_at_the_fermi_level_percent": {"Si 3p": 38, "Ga 4p": 12, "Ga 4s": 3, "the rest": 46}, "states_at_the_fermi_level_per_eV_per_atom_of_its_element": {"Ga 4s": 0.088, "Ga 4p": 0.32, "Si 3p": 0.33}}, "ground_state": {"method": "r²SCAN", "program": "our DFT code", "energy_above_hull_meV_per_atom": 109, "magnetic_order": "none"}, "notes_on_the_results": {"notes": ["Within 1.5 eV of the Fermi level the density of states, per eV and atom and averaged over about 0.1 eV, is highest (0.44) at +1.00 eV. Within 1.5 eV of the Fermi level it is lowest (0.19) at −0.50 eV.", "The rest of the states lies in shells that aren't named, such as most elements' outer s, or in no orbital, as between the atoms. At the Fermi level it is so large that the named shells are a poor description. Most metals' empty p shells aren't projected on, so their neighbours' counts and shares take in part of that weight."]}, "run_times": {"this_property": ["Our DFT code, r²SCAN single point with density of states (8 atoms, 324 k-points, 1,904-point k-mesh for the density of states): 43 s on 16 vCPUs (Intel Xeon)."]}}